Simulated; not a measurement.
{"property": "local vibrational modes of a defect", "host": "hexagonal La₂O₃", "formula": "La2O3", "defect": "F on a site of O paired with N on a site of O", "symbol": "F_O–N_O", "charge": "0", "space_group_of_the_host": "P-3m1", "series": ["Local modes of N on a site of O paired with another defect, in hexagonal La₂O₃", "Local modes of F_O–N_O in hexagonal La₂O₃, by charge", "Local modes of F_O–N_O(0) across hosts"], "method": "Every value is calculated by DFT, and not measured, in the plane-wave PAW program VASP 6.6.1, and is in the meta-GGA r²SCAN unless it's under another method's name. The cell has 70 sites, on the lattice of r²SCAN in our DFT code, with one mean-value k-point, a cutoff of 500 eV and the PAW files F_GW_new, La_GW, N_GW_new and O_GW_new. Each run began with a rough one in PBEsol. The form and spin that it starts from were the lowest at this charge in HSE06, in a search of many sites, shapes and spins in our DFT code, on an earlier build, in which this charge is stable for some Fermi levels. That leaves out states whose carrier spreads into the host's bands. Such a search misses a lower form in about 4% of cases. r²SCAN relaxed that start, and moved each light atom (N#2 and F#1) by ±0.02 Å along three axes. The other force constants began as the perfect supercell's in r²SCAN, with guessed springs for new bonds. Those that a local mode needs were then calculated, by further moves along it, until at least 95% of it lay along calculated moves. That analysis is by our own code. To compare methods, the screened hybrid HSE06 and the GGAs PBEsol and RPBE were each set to relax the defect in that cell, and to move it there along the highest of those modes, up to three (only the highest of a degenerate set), allowing for a small change in their shape. All keep that one lattice. Each method's own would change its values. There is no dispersion term, spin–orbit coupling, temperature or zero-point expansion of the lattice.", "lab_check": "For modes of heavier atoms, r²SCAN passed a check against 45 measured lines in semiconductors, with none in an oxide. It found no mode for one. Its harmonic values of the rest were 2.0% off on average and 9% at worst, and its changes between defects in one host were 8% off, with the right sign in 269 of the 270 that were over 3%. HSE06 was about 2% off, and PBEsol and RPBE 3 to 4% too low. Over both H and heavier atoms, 45 isotope shifts were 4.6% off. Most of the measured lines were read in abstracts, reviews and tables, and no mode in a gap of the host's bands was among them.", "known_error": "In 95 defects in oxides, nitrides and other crystals with wide gaps, a cell of about twice this size changed local modes by 0.5% on average and 2.6% at most, but for one that relaxed otherwise. A 2×2×2 k-mesh changed those of about 120 defects by 0.2% on average and 3% at most. Harder PAW files at 950 eV changed 115 defects' modes by 0.5% on average and 7% at most. Moving every atom changed three defects' by at most 0.2%. A mode near a band's edge can count as local in one cell and not in another, and one can be missed if it's weakly localised, above all in a gap, or if it lies mostly on a displaced neighbour. Under 1,000 cm⁻¹ HSE06's values, which come from its forces, are now and then rough. ", "definitions": "A local mode here lies outside the perfect crystal's phonon bands (over 1% above their top, or in a gap and 2.5% clear of them), and has at least 30% of its kinetic energy on the light atoms and their neighbours. The defect's other atoms may have modes of their own, which are given apart, and only where they were calculated and lie over 2% above the bands. The point group is that of the atoms within about 3 Å of the defect, to 0.05 Å. Modes that it makes degenerate are given as one, at their mean, since the cell's shape and its k-points can split them, and can lower the point group too. Wavenumbers are harmonic unless they're called anharmonic, and are for each element's commonest isotope. Whether a mode shows in infrared absorption or Raman scattering isn't calculated. A light atom's force constants and own wavenumbers are with every other atom held, along its three principal axes, and aren't lines of a spectrum. Its quartiles are those of the wavenumbers among which its kinetic energy along that axis is shared once all atoms move. Inside the host's bands these are rough, since they rest mostly on the perfect crystal's force constants, and are no sharp lines. A small v is a vacancy.", "notes": ["In its shape's description a list of an atom's neighbours stops at twelve, so more can lie within its range of lengths."], "structure_in_r²SCAN": {"shape": "One F lies on a 6-fold site of O, with 6 La at 2.76 to 2.84 Å, 5 O at 3.01 to 3.08 Å and 1 N at 3.15 Å. One N lies on a 4-fold site of O, with 4 La at 2.33 to 2.42 Å and 3 O at 2.97 to 2.99 Å. Those two atoms are 3.15 Å apart.", "point_group": "Cs", "atoms_Å": {"F#1": "0.000 0.000 0.000", "N#2": "-0.006 2.306 -2.142", "La#3": "1.988 1.242 -1.587", "La#4": "-2.006 1.247 -1.582", "La#5": "-0.013 4.581 -1.558", "La#6": "-0.010 2.325 -4.559", "La#7": "-2.038 -1.099 1.506", "La#8": "2.036 -1.105 1.505", "La#9": "-0.011 -2.284 -1.561", "La#10": "0.006 2.424 1.475", "O#11": "-0.005 -2.167 2.089", "O#12": "-1.915 1.188 2.073", "O#13": "1.921 1.185 2.085", "O#14": "1.924 -1.072 -2.149", "O#15": "-1.940 -1.063 -2.142"}, "largest_force_left_eV/Å": 0.008}, "electrons_in_r²SCAN": {"net_spin_μB": 0, "least_gap_within_one_spin_at_the_k_point_eV": 3.54, "energies_of_other_net_spins_above_it_unrelaxed_eV": {"2 μB": 3.59}}, "top_of_the_host's_phonon_bands_in_r²SCAN": "552 cm⁻¹, from the force constants of a perfect cell of 120 sites. Those lack the long-range field of the longest longitudinal optical waves, which may lie higher, or in a gap. Without that field a gap among the optical bands can also close, and a mode in it then isn't listed.", "local_modes": [{"r²SCAN_wavenumber_cm⁻¹": 570, "degeneracy": 1, "lies": "3% above the host's phonon bands, but so near them that the longest longitudinal optical waves, which the cell lacks, may reach it", "shares_of_its_kinetic_energy": {"N#2": 0.58, "O#14": 0.04, "O#15": 0.04}, "moves_for_a_longest_of_1": {"F#1": "-0.08 0.00 0.00", "N#2": "-1.00 0.06 0.01", "O#11": "-0.11 -0.02 -0.01", "O#12": "-0.04 -0.04 -0.04", "O#13": "-0.06 0.03 0.04", "O#14": "-0.04 -0.25 -0.04", "O#15": "-0.06 0.23 0.06"}, "changes_of_bonds_with_those_moves": {"N#2–La#3": 0.91, "N#2–La#4": -0.86, "F#1–O#14": 0.14, "F#1–O#15": -0.12}, "direction_of_N#2's_move": "90° from the c axis", "isotopes_in_r²SCAN": [{"change": "¹⁵N in place of ¹⁴N at N#2", "wavenumber_cm⁻¹": 560, "shift_cm⁻¹": -10.7}], "by_method_cm⁻¹": {"r²SCAN": 570, "HSE06": 574, "PBEsol": 548, "RPBE": 558}, "methods'_range_as_%_of_their_mean": 4.7}], "light_atoms_in_r²SCAN": [{"atom": "N#2", "neighbours_Å": {"La#3": 2.328, "La#4": 2.332, "La#5": 2.348, "La#6": 2.417}, "principal_axes": [{"axis": "-1.00 0.06 0.00", "force_constant_eV/Å²": 12.8, "own_wavenumber_cm⁻¹": 499, "quartiles_cm⁻¹": [400, 570, 570]}, {"axis": "0.06 1.00 0.04", "force_constant_eV/Å²": 11.7, "own_wavenumber_cm⁻¹": 476, "quartiles_cm⁻¹": [400, 530, 550]}, {"axis": "-0.01 -0.04 1.00", "force_constant_eV/Å²": 8.56, "own_wavenumber_cm⁻¹": 408, "quartiles_cm⁻¹": [320, 380, 500]}]}, {"atom": "F#1", "neighbours_Å": {"La#7": 2.762, "La#8": 2.763, "La#9": 2.766, "La#3": 2.831, "La#10": 2.837, "La#4": 2.843, "O#11": 3.01, "O#12": 3.062, "O#13": 3.072, "O#14": 3.077, "O#15": 3.079, "N#2": 3.148}, "principal_axes": [{"axis": "0.01 -0.23 0.97", "force_constant_eV/Å²": 3.53, "own_wavenumber_cm⁻¹": 225, "quartiles_cm⁻¹": [190, 200, 230]}, {"axis": "-0.01 0.97 0.23", "force_constant_eV/Å²": 2.74, "own_wavenumber_cm⁻¹": 198, "quartiles_cm⁻¹": [180, 180, 190]}, {"axis": "1.00 0.01 -0.01", "force_constant_eV/Å²": 2.53, "own_wavenumber_cm⁻¹": 190, "quartiles_cm⁻¹": [170, 170, 170]}]}], "bonds_by_method_Å": {"mean from N#2 to La#3, La#4, La#5 and La#6": {"r²SCAN": 2.356, "HSE06": 2.35, "PBEsol": 2.351, "RPBE": 2.352}, "mean from F#1 to La#7, La#8, La#9, La#3, La#10 and La#4": {"r²SCAN": 2.8, "HSE06": 2.812, "PBEsol": 2.81, "RPBE": 2.803}}, "host_crystal": {"primitive_cell_Å": ["3.9352 0.0000 0.0000", "-1.9676 3.4080 0.0000", "0.0000 0.0000 6.1270"], "supercell_matrices": {"70 sites": [[2, -1, 0], [-1, -3, -1], [1, 3, -1]]}}, "run_times": ["r²SCAN relaxation, force constants and local modes, in VASP, in the small cell (70 atoms): 6,436 s on 16 vCPUs (AMD EPYC).", "HSE06 relaxation and displacements, in VASP, in the small cell (70 atoms): 2,185 s on 32 vCPUs (AMD EPYC).", "PBEsol relaxation and displacements, in VASP, in the small cell (70 atoms): 1,121 s on 16 vCPUs (Intel Xeon).", "RPBE relaxation and displacements, in VASP, in the small cell (70 atoms): 1,080 s on 16 vCPUs (Intel Xeon).", "r²SCAN single point at another spin, in VASP, in the small cell (70 atoms): 1,101 s on 16 vCPUs (Intel Xeon)."]}